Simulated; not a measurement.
{"title": "F dissolved in V₂AlC, between its sites and at its vacancies", "series": ["F in conducting carbides, at vacancies", "F in conducting carbides, between the sites", "Light impurities in V₂AlC, at Al vacancies", "Light impurities in V₂AlC, at C vacancies", "Light impurities in V₂AlC, at V vacancies", "Light impurities in V₂AlC, between the sites"], "method": "Plane-wave PAW DFT in VASP 6.6.1, in a neutral periodic cell of the ideal crystal, of fixed size, with no spin–orbit coupling. The supercells have no spin, though PBEsol tested the guest's main structures for a moment. The learned potentials PET-MAD-S 1.6 and PET-OMAD-S 1.0 proposed structures and shaped the optimiser's steps, and give none of the values. r²SCAN relaxed them with quicker settings: a coarse 2×2×2 k-mesh, a smearing of 0.2 eV, a cutoff of 400 eV, and softer PAW datasets, some with fewer semicore shells. Those also gave the guest's force constants, by central differences with the host held still. Its final energies are single points at 500 eV, with the recommended or harder datasets, on a 5×5×5 mesh in the coarse mesh's density (Harris's energy), extrapolated from a smearing of 0.1 eV to none. For those each structure was given any symmetry that it had within 0.1 Å, and stretched to those datasets' lattice, which was relaxed at 800 eV. r²SCAN+rVV10, PBEsol and RPBE gave single points at those structures on the coarse mesh, stretched to each one's own lattice (for r²SCAN+rVV10 only to first order, by the pressure), and take r²SCAN's correction for the mesh and its force constants. Each relaxed its own gases and elements.", "search": "Each potential relaxed the guest from starts all over the crystal and within 2.8 Å of each vacancy, and shook the lowest forms. Forms with a neighbour of another element in the vacancy, and the guest at that neighbour's site, were also sought. r²SCAN screened the unlike low ones by single points, and relaxed the likeliest. A lower form can be missed, and the guest meets no other defect or guest. Twenty random cases were searched again, harder and from another seed but with the same potentials. They gave no lower interstitial, and one trap that was 0.04 eV lower. ", "definitions": "A solution energy is that of putting one guest atom in the crystal, in the lowest form found, and is positive where that costs energy. It's static unless it has the zero-point energies, of the guest and the gas alone. At a vacancy the guest may take the empty site or lie beside it, and the removed atom joins its own pure element (face-centred cubic Al; diamond; body-centred cubic V), so those energies are lower in a crystal that is poor in that element, and the sites are not for one equilibrium. A binding energy is that gained when an interstitial guest meets a vacancy that is already there. A solubility is the guests per host atom in equilibrium with 1 bar of each named gas, for an ideal gas and guests that don't meet. Above about −2 it only says how far the guest's activity must fall for the solution to be dilute, and any compound that the guest forms with the host would cap it. Values at a temperature count the guest's own harmonic vibrations and its equivalent places, but not the host's vibrations, expansion, melting or changes of phase, which can be worth a decade or two. A relaxation volume is the defect's swelling of the crystal at a fixed shape: the rise in the cell's pressure times its volume, over the bulk modulus for an even scaling of the perfect crystal. A free crystal's can differ much where the crystal is anisotropic or its atoms shift under pressure, and a small one even in sign. The strain energy is roughly what the even swelling would release, and hasn't been taken off.", "known_errors": "We found no sound measurement for this sort of guest and host, so these values are unchecked. In tests, a still finer mesh moved solution and binding energies by up to 0.07 eV (6%) in eight cases, harder datasets at 600 eV by up to 0.04 eV (1%) in six, and a self-consistent density moved five solution energies by up to 0.03 eV (1%). Seventeen metals' vacancies were within 3% of a second program's. The fine mesh's own correction can be 0.6 eV (20 to 60%), so the other methods, which borrow it, aren't wholly independent. The cell's size wasn't tested. Relaxation volumes come from the coarse mesh, and were up to 12% off for five interstitials, and probably about 20% for copper's vacancy, though one doubtful test gave 50%.", "host": {"name": "V₂AlC", "structure": "layered MAX phase", "space_group": "P6_3/mmc (194)", "r²SCAN lattice constants, Å": [2.886, 2.886, 13.117], "r²SCAN bulk modulus, under a uniform stretch with no relaxation, GPa": 218, "supercell": "128 sites, about 12 Å or more from their images", "formation energy, eV per atom": {"r²SCAN": -0.61, "r²SCAN+rVV10": -0.61, "PBEsol": -0.58, "RPBE": -0.55}, "r²SCAN mean Bader charges, e": {"V": 1.0, "Al": -0.28, "C": -1.73}}, "forms": {"as an interstitial": {"solution energy, eV": {"from F₂ gas": {"static": {"r²SCAN": -1.99, "r²SCAN+rVV10": -2.08, "PBEsol": -1.77, "RPBE": -1.4}, "with zero-point energies": {"r²SCAN": -1.97, "r²SCAN+rVV10": -2.05, "PBEsol": -1.75, "RPBE": -1.38}}, "from HF, leaving H₂": {"static": {"r²SCAN": 0.83, "r²SCAN+rVV10": 0.75, "PBEsol": 1.03, "RPBE": 1.29}, "with zero-point energies": {"r²SCAN": 0.77, "r²SCAN+rVV10": 0.68, "PBEsol": 0.97, "RPBE": 1.24}}}, "agreement": "r²SCAN, r²SCAN+rVV10, PBEsol and RPBE put the static solution energy from F₂ gas from -2.08 to -1.40 eV, a spread of 34% of r²SCAN's value.", "log₁₀ of the solubility in this form": {"under F₂": {"100 °C": {"r²SCAN": 21.9, "r²SCAN+rVV10": 23.0, "PBEsol": 18.8, "RPBE": 13.8}, "400 °C": {"r²SCAN": 10.0, "r²SCAN+rVV10": 10.6, "PBEsol": 8.3, "RPBE": 5.6}, "800 °C": {"r²SCAN": 4.6, "r²SCAN+rVV10": 5.0, "PBEsol": 3.5, "RPBE": 1.8}}, "under HF and H₂": {"100 °C": {"r²SCAN": -15.6, "r²SCAN+rVV10": -14.4, "PBEsol": -18.3, "RPBE": -21.9}, "400 °C": {"r²SCAN": -10.9, "r²SCAN+rVV10": -10.2, "PBEsol": -12.4, "RPBE": -14.4}, "800 °C": {"r²SCAN": -8.6, "r²SCAN+rVV10": -8.2, "PBEsol": -9.6, "RPBE": -10.8}}}, "r²SCAN's lowest form": {"form": "The guest lies 1.67 Å from the nearest site, which is one of Al.", "guest's nearest atoms' distances, Å": {"Al": [1.98, 1.98, 1.98], "V": [2.19, 2.19]}, "guest's Bader charge, e": -1.06, "guest's Bader volume, Å³": 9.8, "quanta of the guest's vibrations, meV": [34, 34, 39], "relaxation volume, Å³": 5.6, "strain energy of the fixed cell, eV": 0.01, "atoms around the guest (x y z from it, Å)": "Al 1.72 -0.99 0.00; Al -1.72 -0.99 0.00; Al 0.00 1.98 0.00; V 0.00 0.00 -2.19; V 0.00 0.00 2.19; Al 2.87 1.66 0.00; Al -2.87 1.66 0.00; Al 0.00 -3.32 0.00"}}, "at the Al vacancy": {"lone vacancy's formation energy, eV": {"r²SCAN": 3.03, "r²SCAN+rVV10": 3.13, "PBEsol": 2.99, "RPBE": 2.72}, "solution energy, with the making of the vacancy, eV": {"from F₂ gas": {"static": {"r²SCAN": -0.44, "r²SCAN+rVV10": -0.45, "PBEsol": -0.33, "RPBE": -0.17}, "with zero-point energies": {"r²SCAN": -0.4, "r²SCAN+rVV10": -0.41, "PBEsol": -0.29, "RPBE": -0.13}}, "from HF, leaving H₂": {"static": {"r²SCAN": 2.39, "r²SCAN+rVV10": 2.37, "PBEsol": 2.47, "RPBE": 2.53}, "with zero-point energies": {"r²SCAN": 2.34, "r²SCAN+rVV10": 2.33, "PBEsol": 2.43, "RPBE": 2.48}}}, "binding energy, eV": {"static": {"r²SCAN": 1.47, "r²SCAN+rVV10": 1.5, "PBEsol": 1.55, "RPBE": 1.49}, "with zero-point energies": {"r²SCAN": 1.46, "r²SCAN+rVV10": 1.48, "PBEsol": 1.53, "RPBE": 1.47}}, "agreement": "r²SCAN, r²SCAN+rVV10, PBEsol and RPBE put the static binding energy from 1.47 to 1.55 eV, a spread of 5% of r²SCAN's value.", "log₁₀ of the vacancies per host atom that would trap half of the guests": {"100 °C": {"r²SCAN": -20.4, "r²SCAN+rVV10": -20.8, "PBEsol": -21.5, "RPBE": -20.6}, "400 °C": {"r²SCAN": -11.6, "r²SCAN+rVV10": -11.8, "PBEsol": -12.2, "RPBE": -11.7}, "800 °C": {"r²SCAN": -7.5, "r²SCAN+rVV10": -7.6, "PBEsol": -7.9, "RPBE": -7.6}}, "in r²SCAN": {"form": "The guest lies 1.01 Å from the nearest site, which is one of Al. Site with no atom of its own within 0.7 Å: Al (1.0 Å from the guest).", "guest's nearest atoms' distances, Å": {"V": [2.04, 2.04, 2.04]}, "guest's Bader charge, e": -0.8, "guest's Bader volume, Å³": 10.1, "quanta of the guest's vibrations, meV": [44, 44, 48], "relaxation volume, Å³": 2.4, "strain energy of the fixed cell, eV": 0.0, "atoms around the guest (x y z from it, Å)": "V 1.46 0.84 -1.14; V -1.46 0.84 -1.14; V 0.00 -1.69 -1.14; C -1.45 -0.84 -2.26; C 1.45 -0.84 -2.26; C 0.00 1.68 -2.26; Al 2.88 0.01 1.02; Al -2.88 0.01 1.02; Al 1.45 2.48 1.02; Al -1.45 2.48 1.02; Al -1.43 -2.50 1.02; Al 1.43 -2.50 1.02; V 0.00 0.00 -3.39"}}, "at the C vacancy": {"lone vacancy's formation energy, eV": {"r²SCAN": 2.68, "r²SCAN+rVV10": 2.71, "PBEsol": 2.65, "RPBE": 2.4}, "solution energy, with the making of the vacancy, eV": {"from F₂ gas": {"static": {"r²SCAN": 0.72, "r²SCAN+rVV10": 0.65, "PBEsol": 0.96, "RPBE": 1.21}, "with zero-point energies": {"r²SCAN": 0.75, "r²SCAN+rVV10": 0.67, "PBEsol": 0.99, "RPBE": 1.24}}, "from HF, leaving H₂": {"static": {"r²SCAN": 3.55, "r²SCAN+rVV10": 3.47, "PBEsol": 3.76, "RPBE": 3.91}, "with zero-point energies": {"r²SCAN": 3.49, "r²SCAN+rVV10": 3.41, "PBEsol": 3.7, "RPBE": 3.85}}}, "binding energy, eV": {"static": {"r²SCAN": -0.03, "r²SCAN+rVV10": -0.01, "PBEsol": -0.08, "RPBE": -0.21}, "with zero-point energies": {"r²SCAN": -0.04, "r²SCAN+rVV10": -0.02, "PBEsol": -0.08, "RPBE": -0.22}}, "agreement": "r²SCAN, r²SCAN+rVV10, PBEsol and RPBE put the static binding energy from -0.21 to -0.01 eV.", "note": "The guest is hardly bound, or repelled, at the places tried near that vacancy, and one further off may bind it more.", "in r²SCAN": {"form": "The guest is on a site of C, 0.0 Å from its centre.", "guest's nearest atoms' distances, Å": {"V": [2.14, 2.14, 2.14, 2.14, 2.14, 2.14]}, "guest's Bader charge, e": -0.86, "guest's Bader volume, Å³": 8.3, "quanta of the guest's vibrations, meV": [39, 39, 39], "relaxation volume, Å³": 1.2, "strain energy of the fixed cell, eV": 0.0, "atoms around the guest (x y z from it, Å)": "V 0.00 1.75 1.23; V 1.52 -0.88 1.23; V -1.52 -0.88 1.23; V 1.52 0.88 -1.23; V -1.52 0.88 -1.23; V 0.00 -1.75 -1.23; C 2.87 0.00 0.00; C -2.87 0.00 0.00; C 1.43 2.48 0.00; C -1.43 2.48 0.00; C -1.43 -2.48 0.00; C 1.43 -2.48 0.00"}}, "at the V vacancy": {"lone vacancy's formation energy, eV": {"r²SCAN": 3.77, "r²SCAN+rVV10": 3.87, "PBEsol": 3.97, "RPBE": 3.54}, "solution energy, with the making of the vacancy, eV": {"from F₂ gas": {"static": {"r²SCAN": 0.46, "r²SCAN+rVV10": 0.47, "PBEsol": 0.72, "RPBE": 0.79}, "with zero-point energies": {"r²SCAN": 0.5, "r²SCAN+rVV10": 0.51, "PBEsol": 0.76, "RPBE": 0.83}}, "from HF, leaving H₂": {"static": {"r²SCAN": 3.29, "r²SCAN+rVV10": 3.29, "PBEsol": 3.52, "RPBE": 3.49}, "with zero-point energies": {"r²SCAN": 3.24, "r²SCAN+rVV10": 3.24, "PBEsol": 3.48, "RPBE": 3.44}}}, "binding energy, eV": {"static": {"r²SCAN": 1.31, "r²SCAN+rVV10": 1.32, "PBEsol": 1.48, "RPBE": 1.35}, "with zero-point energies": {"r²SCAN": 1.3, "r²SCAN+rVV10": 1.31, "PBEsol": 1.47, "RPBE": 1.34}}, "agreement": "r²SCAN, r²SCAN+rVV10, PBEsol and RPBE put the static binding energy from 1.31 to 1.48 eV, a spread of 13% of r²SCAN's value.", "log₁₀ of the vacancies per host atom that would trap half of the guests": {"100 °C": {"r²SCAN": -18.5, "r²SCAN+rVV10": -18.6, "PBEsol": -20.8, "RPBE": -19.0}, "400 °C": {"r²SCAN": -10.6, "r²SCAN+rVV10": -10.7, "PBEsol": -11.9, "RPBE": -10.9}, "800 °C": {"r²SCAN": -7.0, "r²SCAN+rVV10": -7.0, "PBEsol": -7.8, "RPBE": -7.1}}, "in r²SCAN": {"form": "The guest lies 1.11 Å from the nearest site, which is one of Al. Site with no atom of its own within 0.7 Å: Al (1.1 Å from the guest). An atom of Al (1.9 Å from the guest) stands on a site of V.", "guest's nearest atoms' distances, Å": {"Al": [1.85], "V": [2.09, 2.09]}, "guest's Bader charge, e": -0.89, "guest's Bader volume, Å³": 10.5, "quanta of the guest's vibrations, meV": [42, 43, 48], "relaxation volume, Å³": 3.4, "strain energy of the fixed cell, eV": 0.01, "atoms around the guest (x y z from it, Å)": "Al 1.34 0.78 -1.01; V -1.62 0.77 -1.07; V -0.15 -1.79 -1.07; C 1.30 -0.94 -2.17; C -0.17 1.60 -2.17; C -1.59 -0.92 -2.18; Al 2.79 -0.09 1.15; Al 1.32 2.46 1.15; Al -1.59 2.40 1.10; Al 1.29 -2.58 1.10; Al -3.00 -0.07 1.10; Al -1.56 -2.56 1.10; V -0.13 -0.07 -3.30; V -0.14 3.26 -1.07; V 2.75 -1.75 -1.07"}}}, "run_times": ["a perfect crystal, relaxed in r²SCAN in VASP, 5 runs (1 to 8 atoms): 50 to 618 s each on 32 vCPUs (AMD EPYC, Intel Xeon).", "a perfect crystal, relaxed in PBEsol in VASP, 4 runs (1 to 8 atoms): 27 to 374 s each on 32 vCPUs (AMD EPYC).", "a perfect crystal, relaxed in RPBE in VASP, 4 runs (1 to 8 atoms): 27 to 439 s each on 32 vCPUs (AMD EPYC, Intel Xeon).", "a perfect crystal, relaxed in r²SCAN+rVV10 in VASP, 4 runs (1 to 8 atoms): 52 to 919 s each on 32 vCPUs (AMD EPYC).", "a reference gas, relaxed in r²SCAN in VASP, with its vibrations, 3 runs (2 atoms): 197 to 355 s each on 16 vCPUs (AMD EPYC, Intel Xeon).", "a reference gas, relaxed in PBEsol in VASP, with its vibrations, 3 runs (2 atoms): 142 to 195 s each on 16 vCPUs (AMD EPYC, Intel Xeon).", "a reference gas, relaxed in RPBE in VASP, with its vibrations, 3 runs (2 atoms): 90 to 153 s each on 16 vCPUs (AMD EPYC).", "a reference gas, relaxed in r²SCAN+rVV10 in VASP, with its vibrations, 3 runs (2 atoms): 550 to 829 s each on 16 vCPUs (AMD EPYC).", "single points in r²SCAN and r²SCAN+rVV10 in VASP, with Bader charges by critic2, and r²SCAN's levels on the fine mesh, 13 runs (127 to 129 atoms): 2,729 to 9,601 s each on 32 vCPUs (AMD EPYC, Intel Xeon).", "a PBEsol single point in VASP, on the coarse mesh, 13 runs (127 to 129 atoms): 687 to 1,100 s each on 16 vCPUs (AMD EPYC, Intel Xeon).", "a RPBE single point in VASP, on the coarse mesh, 13 runs (127 to 129 atoms): 957 to 1,765 s each on 16 vCPUs (AMD EPYC, Intel Xeon).", "a search for forms and paths with the learned potential PET-MAD-S 1.6, which only proposes structures (129 atoms): 3,349 s on 8 vCPUs (AMD EPYC).", "a search for forms and paths with the learned potential PET-OMAD-S 1.0, which only proposes structures (129 atoms): 2,353 s on 8 vCPUs (Intel Xeon).", "the choice of the next runs, with any further paths from the learned potential PET-MAD-S 1.6, 12 runs: 2 to 570 s each on 4 vCPUs (AMD EPYC, Intel Xeon).", "a r²SCAN single point in VASP, to screen a proposed structure, 60 runs (127 to 129 atoms): 787 to 3,238 s each on 16 vCPUs (AMD EPYC, Intel Xeon).", "a r²SCAN relaxation in VASP, with the guest's force constants, 6 runs (128 to 129 atoms): 2,766 to 4,051 s each on 32 vCPUs (AMD EPYC, Intel Xeon).", "a r²SCAN search for a saddle in VASP, with the guest's force constants and a descent to its ends, 8 runs (129 atoms): 4,339 to 21,062 s each on 32 vCPUs (AMD EPYC).", "a r²SCAN search for a saddle in VASP, from an elastic band, with the guest's force constants and a descent to its ends (129 atoms): 16,454 s on 32 vCPUs (AMD EPYC).", "PBEsol single points in VASP, with and without spin, 5 runs (128 to 129 atoms): 1,781 to 3,014 s each on 16 vCPUs (AMD EPYC, Intel Xeon).", "a search for single sites' forms with the learned potential PET-MAD-S 1.6, which only proposes structures, 3 runs (127 atoms): 239 to 484 s each on 4 vCPUs (AMD EPYC).", "a search for single sites' forms with the learned potential PET-OMat-S 1.0, which only proposes structures, 6 runs (127 atoms): 14 to 316 s each on 4 vCPUs (AMD EPYC, Intel Xeon).", "a r²SCAN relaxation in VASP, 3 runs (127 atoms): 2,004 to 2,276 s each on 32 vCPUs (AMD EPYC).", "a search for the guest's forms at a vacancy with the learned potential PET-MAD-S 1.6, which only proposes structures, 6 runs (128 atoms): 110 to 341 s each on 8 vCPUs (AMD EPYC, Intel Xeon).", "a search for the guest's forms at a vacancy with the learned potential PET-OMAD-S 1.0, which only proposes structures, 3 runs (128 atoms): 369 to 879 s each on 8 vCPUs (AMD EPYC, Intel Xeon)."]}